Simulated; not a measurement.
{"formula": "La4NiSn3", "space_group": "Pmm2", "property": "orbital make-up of the electronic states", "method": {"name": "r²SCAN, with Löwdin's projections of the states", "program": "our DFT code", "known_error": "In our tests on 61 crystals, our DFT code and VASP agreed within 0.05 eV on a centre and 1 point on a share nine times in ten, but another choice of orbitals often changes a share by 10 to 60% of itself, and typically moves a centre by 0.1 eV, or by 0.3 for an early metal's d and 0.7 for a metal's p."}, "notes": ["Our DFT code projects the states on free atoms' orbitals, made orthogonal by Löwdin's method, and our own script averages over energy, so counts and shares are approximate.", "A shell's centre is the mean energy of the middle 80% of its filled states, over all its element's atoms, and its marks are the means around their 10% and 90% points. Its count includes its share of the bonds, so a formally empty shell has one too.", "Energies are from the Fermi level, and states are counted down to −12 eV, or −17 for La 5d, Sn 5s and Sn 5p. A shell may have gaps between its marks, so its centre is a mean and needn't be a level. Weight in a distant band can pull a mark far out, and the centre too.", "Densities of states are of both spins, and are converged to about 5%, except beside narrow peaks and in dips. Those at the Fermi level are averaged over about 0.1 eV, so beside a steep edge they take in its tail.", "The rest of the states lies in shells that aren't named, such as most elements' outer s, or in no orbital, as between the atoms. Most metals' empty p shells aren't projected on, so their neighbours' counts and shares take in part of that weight.", "The d shell of La is wide enough to take in part of the neighbours' states, so its weight in the filled states and at the Fermi level can be too high.", "The f shell of La is empty in the free atom, so its count is mixed in from other states, and its weight in the filled states and at the Fermi level depends much on the projection.", "These states are calculated without spin–orbit coupling, which would split Sn 5p."], "caution": "The crystal's structure or ground state is in some doubt; see the notes after the results.", "structure": {"cell": {"a": 4.526, "b": 4.626, "c": 11.571}, "sites": [["La", "1a", 0, 0, 0], ["La", "1b", 0, 0.5, 0.4576], ["La", "1c", 0.5, 0, 0.6957], ["La", "1d", 0.5, 0.5, 0.2044], ["Ni", "1a", 0, 0, 0.2732], ["Sn", "1b", 0, 0.5, 0.7512], ["Sn", "1c", 0.5, 0, 0.4041], ["Sn", "1d", 0.5, 0.5, 0.9249]], "relaxed_in": "r²SCAN", "starting_structure": "a guess, made by putting other elements into a known structure and scaling its cell"}, "values": {"filled_shells": {"La 5d": {"electrons_per_atom": 2.1, "centre_eV": -1.59, "lower_mark_eV": -5.2, "upper_mark_eV": -0.2}, "La 4f": {"electrons_per_atom": 0.1, "centre_eV": -1.24, "lower_mark_eV": -3.6, "upper_mark_eV": -0.2}, "Ni 3d": {"electrons_per_atom": 8.9, "centre_eV": -1.47, "lower_mark_eV": -2.0, "upper_mark_eV": -0.8}, "Sn 5s": {"electrons_per_atom": 1.3, "centre_eV": -7.28, "lower_mark_eV": -8.7, "upper_mark_eV": -5.0}, "Sn 5p": {"electrons_per_atom": 2.8, "centre_eV": -2.04, "lower_mark_eV": -4.0, "upper_mark_eV": -0.6}}, "states_at_the_fermi_level_per_eV_per_atom": 0.76, "mean_states_per_eV_per_atom_in_ranges_from_the_fermi_level": {"−1.5 to 0 eV": 1.07, "−0.3 to 0 eV": 0.88, "0 to 0.3 eV": 0.75, "0 to 1.5 eV": 0.89}, "shares_at_the_fermi_level_percent": {"La 5d": 56, "Sn 5p": 18, "Ni 3d": 8, "La 4f": 5, "Sn 5s": 1, "the rest": 12}, "states_at_the_fermi_level_per_eV_per_atom_of_its_element": {"La 5d": 0.85, "La 4f": 0.083, "Ni 3d": 0.48, "Sn 5s": 0.018, "Sn 5p": 0.37}}, "ground_state": {"method": "r²SCAN", "program": "our DFT code", "energy_above_hull_meV_per_atom": 135, "magnetic_order": "ferrimagnetic", "kind_of_order_is_decided_in_this_method": false}, "notes_on_the_results": {"notes": ["Within 1.5 eV of the Fermi level the density of states, per eV and atom and averaged over about 0.1 eV, is highest (2.63) at −1.45 eV. It stays above half of that from −1.88 to −1.27 eV, which reaches beyond those 1.5 eV. Within 1.5 eV of the Fermi level it is lowest (0.62) at −1.10 eV.", "The remaining notes are on the crystal's structure and ground state.", "The crystal's relaxation moved far from the starting structure.", "The magnetic order is undecided, since the lowest states are too close to rank with confidence. DFT often gives a metal weak moments that the real one lacks, so this one's may not be real."]}, "run_times": {"this_property": ["Our DFT code, r²SCAN single point with density of states (8 atoms, 192 k-points, 1,260-point k-mesh for the density of states, spin-polarised): 6.6 min on 16 vCPUs (Intel Xeon)."]}}